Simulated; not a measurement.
{"formula": "Mn2BiTe", "space_group": "P-6m2", "property": "magnetocrystalline anisotropy and orbital moments", "method": {"name": "r²SCAN with spin–orbit coupling, in the projected form, by second variation, summed by tetrahedra", "program": "dft", "known_error": "On 20 ferromagnetic metals in our tests, given their measured structures and orders, it had the measured easy direction for 16 and the anisotropy constant within a factor of two for 10, but another order can reverse its sign. r²SCAN has no unique form for spins that can tilt. On 60 random magnets with small cells, in the DFT code but with smearing, older PAW data and coarser k-meshes, the spin–orbit part in its multicollinear form, which we trust less, differed from the projected form's by a median of 21%, and had the other sign for 6. In the projected form, second variation came within 10% of self-consistent runs for 56 of the 58 of those that had both."}, "notes": ["These values belong to the calculated collinear order, which may well not be the real one, and another order would have others.", "In the calculated order, spins are opposed in all of the Mn–Mn pairs at 3.31 Å and in none at 3.52 Å. The real crystal's pattern can be another.", "With so heavy an element, second variation can be a third off a self-consistent result.", "The anisotropy is for 0 K, and includes the dipolar energy. We haven't tested the orbital moments against measurements.", "The remaining notes are on the crystal's structure and ground state.", "r²SCAN can give a metal moments that are too large, or that the real one lacks, and can choose the wrong order.", "r²SCAN's large moments on Mn made several metals' volumes over 5% too large in our tests."], "values": {"anisotropy_constant_MJ_per_m3": -14.8, "anisotropy_energy_meV_per_magnetic_atom": -4.5, "easy_plane_at_right_angles_to": "c", "direction_is_clear_of_the_k_point_error": true, "orbital_moments_μB": {"spins along c": {"Mn": 0.053, "Bi": 0.108}, "spins along a": {"Mn": 0.063, "Bi": 0.102}}}, "structure": {"cell": {"a": 4.073, "c": 6.833}, "sites": [["Mn", "2g", 0, 0, 0.2576], ["Bi", "1c", "1/3", "2/3", 0], ["Te", "1f", "2/3", "1/3", 0.5]], "relaxed_in": "r²SCAN", "starting_structure": "a guess, made by putting other elements into a known structure and scaling its cell"}, "ground_state": {"method": "r²SCAN", "program": "dft", "energy_above_hull_meV_per_atom": 99, "magnetic_order": "antiferromagnetic"}, "notes_on_the_results": {"notes": ["Spin–orbit coupling is added to the collinear state by second variation. In r²SCAN the spin moments within atomic spheres are Mn ±4.28, Bi ±0.19 μB.", "The spins lie in the plane at right angles to c. Along c they cost 4.53 meV per magnetic atom more, so K = −14.78 MJ/m³, to within about 0.40 from the k-points and how they are summed.", "In meV per magnetic atom, the energy along a less that along c is made of −4.54 from spin–orbit coupling in second variation with smearing, +0.13 from removing the smearing and −0.12 from the dipolar fields between the atoms (without a sample's shape). Half the change in each element's spin–orbit energy is Mn −0.37, Bi −1.76, Te −0.09. That splits what two elements cause together equally between them, and would add up to the first part if second order were exact. Here the shares add up to −2.21, which is far from it, so they are at best a rough guide to which element causes the anisotropy.", "Orbital moments are means over a site's atoms, projected on orthogonalised (Löwdin) atomic orbitals, in second variation, and positive where parallel to the atom's spin.", "The dipolar part is summed over the spin density of the run without spin–orbit coupling. It leaves out each atom's field on itself, taking an atom to be all the points that lie nearest to it.", "In its projected form, r²SCAN sees the spin density only along the direction that is being tested, so a tilt of the spins away from that direction has no exchange field.", "By the DFT code's own check, second variation's spin–orbit part may be off even in sign, through terms of higher order in the coupling or too coarse a k-mesh.", "The finest k-mesh has 6,561 points. The directions' energies are summed on it by tetrahedra, which have no smearing but converge more slowly with the k-mesh. The density, the spin and orbital moments and the elements' shares have a Gaussian smearing of 0.1 eV. The PAW data and the cutoff, of 528 eV, are the defaults of the DFT code."]}, "run_times": {"this_property": ["r²SCAN single point (8 atoms, 243 k-points, spin-polarised): 32 s on 4 vCPUs (Intel Xeon).", "NumPy and SciPy, dipolar sum over the spin density: 6 s on 4 vCPUs (Intel Xeon).", "r²SCAN single point with force-theorem magnetic anisotropy, continued from the converged state, 2 runs (8 atoms, 243 k-points, spin-polarised): 6.9 min (1,944-point k-mesh for the non-self-consistent bands) and 14 min (6,561-point k-mesh for the non-self-consistent bands) on 4 vCPUs (Intel Xeon).", "Together these used 85 vCPU-minutes."]}}